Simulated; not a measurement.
{"series": "Light impurities in Ti₂AlN, at Ti vacancies", "what_changes": "the guest", "about": "These values are gathered from the members' own records, and the series may have further members that aren't given here. A pair of members is compared in the methods that have both. The methods disagree on it if two put it in opposite orders, each by more than any stated margin, and it's otherwise too close to tell if one is within that margin. Signs are counted likewise. A percentage is null where the mean size is within the margin. Agreement between methods doesn't show that they're right.", "quantities": [{"quantity": "the static solution energy from the guest's element, with the removed atom going to its own pure element, in eV", "methods_and_checks": ["Calculated in VASP, in an ideal crystal, at r²SCAN's structures, which began from learned potentials' searches. The other methods are single points. We found no sound measurement for this sort of guest and host, so these values are unchecked."], "members": [{"member": "H", "note": "The guest's element is taken as H₂ gas.", "r²SCAN": 3.29, "r²SCAN+rVV10": 3.39, "PBEsol": 3.37, "RPBE": 3.1}, {"member": "B", "note": "The guest's element is taken as α-rhombohedral B. That vacancy isn't a plain one: with the guest a host atom takes another element's site.", "r²SCAN": 4.21, "r²SCAN+rVV10": 4.22, "PBEsol": 4.17, "RPBE": 4.05}, {"member": "C", "note": "The guest's element is taken as diamond, which is not its standard state. In the lowest interstitial at least one of the host's atoms has left its own site, which may take a high barrier. The values assume that such an atom stays near, though it may go off altogether and leave the guest with a vacancy. By the quicker settings, the guest in the undisturbed crystal lies about 0.6 eV higher, and would have a higher solution energy, a stronger binding to vacancies and perhaps a lower barrier, by up to that much. The guest is hardly bound, or repelled, at the places tried near that vacancy, and one further off may bind it more. Its own record lists a doubt.", "r²SCAN": 4.67, "r²SCAN+rVV10": 4.82, "PBEsol": 4.94, "RPBE": 4.36}, {"member": "O", "note": "The guest's element is taken as O₂ gas.", "r²SCAN": -0.33, "r²SCAN+rVV10": -0.28, "PBEsol": 0.07, "RPBE": -0.03}, {"member": "F", "note": "The guest's element is taken as F₂ gas.", "r²SCAN": -0.02, "r²SCAN+rVV10": 0.03, "PBEsol": 0.47, "RPBE": 0.28}, {"member": "Cl", "note": "The guest's element is taken as Cl₂ gas. That vacancy isn't a plain one: with the guest a host atom takes another element's site.", "r²SCAN": 3.04, "r²SCAN+rVV10": 2.91, "PBEsol": 2.77, "RPBE": 3.19}], "agreement": {"margin": 0.03, "all methods": {"on_each_member's_sign": {"agree": 4, "disagree": 1, "too_close_to_tell": 1}, "on_each_pair's_order": {"agree": 14, "disagree": 1}}, "r²SCAN+rVV10 against r²SCAN": {"on_each_member's_sign": {"agree": 5, "disagree": 0, "too_close_to_tell": 1}, "on_each_pair's_order": {"agree": 15, "disagree": 0}, "mean_difference": 0.0383, "mean_absolute_difference_as_percent_of_the_mean_size": 3.1, "mean_absolute_difference_in_changes_between_members_as_percent_of_their_mean_size": 4.4}, "PBEsol against r²SCAN": {"on_each_member's_sign": {"agree": 4, "disagree": 1, "too_close_to_tell": 1}, "on_each_pair's_order": {"agree": 15, "disagree": 0}, "mean_difference": 0.155, "mean_absolute_difference_as_percent_of_the_mean_size": 10.0, "mean_absolute_difference_in_changes_between_members_as_percent_of_their_mean_size": 14.0}, "RPBE against r²SCAN": {"on_each_member's_sign": {"agree": 4, "disagree": 0, "too_close_to_tell": 2}, "on_each_pair's_order": {"agree": 14, "disagree": 1}, "mean_difference": 0.015, "mean_absolute_difference_as_percent_of_the_mean_size": 9.1, "mean_absolute_difference_in_changes_between_members_as_percent_of_their_mean_size": 12.7}}}, {"quantity": "the static binding energy of an interstitial guest to the vacancy, positive where they attract, in eV", "methods_and_checks": ["Calculated in VASP, in an ideal crystal, at r²SCAN's structures, which began from learned potentials' searches. The other methods are single points. We found no sound measurement for this sort of guest and host, so these values are unchecked."], "members": [{"member": "H", "r²SCAN": 0.39, "r²SCAN+rVV10": 0.39, "PBEsol": 0.35, "RPBE": 0.38}, {"member": "B", "note": "That vacancy isn't a plain one: with the guest a host atom takes another element's site.", "r²SCAN": 0.25, "r²SCAN+rVV10": 0.34, "PBEsol": 0.65, "RPBE": 0.2}, {"member": "C", "note": "In the lowest interstitial at least one of the host's atoms has left its own site, which may take a high barrier. The values assume that such an atom stays near, though it may go off altogether and leave the guest with a vacancy. By the quicker settings, the guest in the undisturbed crystal lies about 0.6 eV higher, and would have a higher solution energy, a stronger binding to vacancies and perhaps a lower barrier, by up to that much. The guest is hardly bound, or repelled, at the places tried near that vacancy, and one further off may bind it more. Its own record lists a doubt.", "r²SCAN": -0.66, "r²SCAN+rVV10": -0.64, "PBEsol": -0.48, "RPBE": -0.66}, {"member": "O", "r²SCAN": 0.2, "r²SCAN+rVV10": 0.17, "PBEsol": 0.13, "RPBE": 0.25}, {"member": "F", "r²SCAN": 1.0, "r²SCAN+rVV10": 1.0, "PBEsol": 0.92, "RPBE": 0.94}, {"member": "Cl", "note": "That vacancy isn't a plain one: with the guest a host atom takes another element's site.", "r²SCAN": 2.55, "r²SCAN+rVV10": 2.65, "PBEsol": 2.84, "RPBE": 2.4}], "agreement": {"margin": 0.03, "all methods": {"on_each_member's_sign": {"agree": 6, "disagree": 0}, "on_each_pair's_order": {"agree": 13, "disagree": 2}}, "r²SCAN+rVV10 against r²SCAN": {"on_each_member's_sign": {"agree": 6, "disagree": 0}, "on_each_pair's_order": {"agree": 15, "disagree": 0}, "mean_difference": 0.03, "mean_absolute_difference_as_percent_of_the_mean_size": 4.8, "mean_absolute_difference_in_changes_between_members_as_percent_of_their_mean_size": 5.1}, "PBEsol against r²SCAN": {"on_each_member's_sign": {"agree": 6, "disagree": 0}, "on_each_pair's_order": {"agree": 14, "disagree": 1}, "mean_difference": 0.113, "mean_absolute_difference_as_percent_of_the_mean_size": 21.0, "mean_absolute_difference_in_changes_between_members_as_percent_of_their_mean_size": 19.9}, "RPBE against r²SCAN": {"on_each_member's_sign": {"agree": 6, "disagree": 0}, "on_each_pair's_order": {"agree": 14, "disagree": 1}, "mean_difference": -0.0367, "mean_absolute_difference_as_percent_of_the_mean_size": 6.3, "mean_absolute_difference_in_changes_between_members_as_percent_of_their_mean_size": 6.6}}}]}